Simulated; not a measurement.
{"formula": "La2RuPt", "space_group": "P4/mmm", "property": "Bader charges", "method": {"name": "r²SCAN, with Bader's analysis of the density", "program": "our DFT code", "known_error": "In our tests on over 100 crystals, our DFT code's and VASP's mean charges of an element differed by 0.01 e in the median, and by about 0.3 e at most, in perchlorates, where our DFT code's match a calculation with all the electrons."}, "notes": ["A Bader charge is not an oxidation state: in a salt it's usually smaller, and in an alloy it also counts how the atoms share the space.", "Our own script averages the atoms' charges, and gives any maximum of the density on a bond between two like atoms of a non-metal or metalloid to those atoms.", "Electrons between the atoms, as in an electride, count as an atom's unless the density has a maximum there.", "The values leave out spin–orbit coupling."], "structure": {"cell": {"a": 3.571, "c": 7.333}, "sites": [["La", "2g", 0, 0, 0.2431], ["Ru", "1c", 0.5, 0.5, 0], ["Pt", "1d", 0.5, 0.5, 0.5]], "relaxed_in": "r²SCAN", "starting_structure": "a guess, made by putting other elements into a known structure and scaling its cell"}, "values": {"mean_charges_e": {"La": 1.37, "Ru": -1.34, "Pt": -1.39}, "mean_basin_volumes_Å3": {"La": 20.6, "Ru": 25.3, "Pt": 27.0}}, "ground_state": {"method": "r²SCAN", "program": "our DFT code", "energy_above_hull_meV_per_atom": 109, "magnetic_order": "none"}, "run_times": {"this_property": ["Our DFT code, r²SCAN single point with Bader charges (4 atoms, 2,250 k-points): 26 s on 4 vCPUs (AMD EPYC)."]}}